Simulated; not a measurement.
{"material": "Cmce Ba₅Sb₄(100) on Fm-3m CaS(100)", "family": "junctions of semiconductors and insulators", "design": {"substrate": "CaS", "film": "Ba5Sb4", "fit": 1}, "method": "One abrupt interface between two stoichiometric slabs in vacuum, at 0 K, with the film strained to the substrate. Indices are on the axes of each space group's standard setting. Each crystal was relaxed beforehand in r²SCAN+rVV10 in VASP. The learned potential PET-MAD ranked its faces and endings, and with D3 chose the arrangement, and but for magnetic metals and some other magnets set the film's thinning and inner displacements and each slab's far face, which DFT holds as they are. r²SCAN+rVV10 in our DFT code (PAW, 480 eV, dipole correction) relaxed up to 6 Å on each side of the interface, and the same atoms of each slab alone, for up to three pairs of endings. The values are those of the pair with the highest work of separation less the cost of its two cuts, which is the potential's less what the bare slabs gain in DFT. Band edges are those of the unstrained bulk crystals in HSE06, plus any spin–orbit shift from r²SCAN in VASP, lined up by the atoms' potentials in each slab's middle, and followed to the interface along any field there.", "check_against_measurements": {"summary": "The valence offsets were compared with published measurements on 103 pairs, whatever face was measured, and the conduction offsets on 40, many of them derived from measured gaps. They were 0.91 and 0.93 eV off (root mean square). Half of the valence offsets were within 0.38 eV, but 19 missed by over 1 eV, and the worst by 3.9 eV. Sorted afterwards, those with a face that is said to be made neutral by a partly filled plane, or with a warning of a field, did no better than predicting no change, and those with a gap of over 6 eV were about 1.2 eV off. The work and the dipole are unchecked. About a fifth of the library was added after this comparison: most of its magnets, ordered alloys and semimetals, every crystal of over 24 atoms, and those with Pr, Nd or a noble gas.", "properties": {"valence offset": {"bar": "missed, with a mean error in a change of 0.92 eV, against a bar of 0.35 and 1.76 for predicting no change", "least_change_taken_as_resolved": "0.95 eV"}, "conduction offset": {"bar": "missed, with a mean error in a change of 0.70 eV, against a bar of 0.35 and 1.42 for predicting no change", "least_change_taken_as_resolved": "0.95 eV"}}}, "known_limit": "Our DFT code often warns that a k-mesh, which is shifted off Γ, lacks the crystal's symmetry. For 107 bulk crystals with that warning, the HSE06 gaps were within 0.1 eV of VASP's. Its effect on the slabs is untested.", "warnings": ["Nothing tests how far the two crystals would react in time, or whether this interface could be grown. Other faces, endings or oxygen contents can give very different values."], "substrate": {"formula": "CaS", "space_group": "Fm-3m", "lattice_lengths_A": [5.684, 5.684, 5.684], "face": "(100)", "cells_in_the_ending": 1, "outer_planes_before_relaxing": "CaS, CaS at 2.8 Å", "on_the_relaxed_bare_face": "each element's outermost atom lies at a depth of 0.0 Å for S and 0.1 Å for Ca", "hse06_gap_eV": 3.4, "r2scan_rvv10_gap_without_spin_orbit_coupling_eV": 2.75, "spin_orbit_coupling_included": false, "bare_ionisation_energy_eV": 5.33, "bare_electron_affinity_eV": 1.94}, "film": {"formula": "Ba5Sb4", "space_group": "Cmce", "lattice_lengths_A": [17.812, 9.064, 9.107], "face": "(100)", "cells_in_the_ending": 1, "outer_planes_before_relaxing": "Sb₂, Ba₄ at 0.9 Å", "on_the_relaxed_bare_face": "each element's outermost atom lies at a depth of 0.0 Å for Sb and 0.8 Å for Ba", "note": "The lattice lengths are the unstrained crystal's, and the bare levels the strained film's.", "hse06_gap_eV": 0.71, "r2scan_rvv10_gap_without_spin_orbit_coupling_eV": 0.46, "spin_orbit_coupling_included": true, "bare_ionisation_energy_eV": 4.49, "bare_electron_affinity_eV": 3.78}, "fit": "1 cell of Ba₅Sb₄(100) on 5 of CaS(100), with [001] along [01-3], in 80.8 Å² and 124 atoms; the film is strained by −0.9% and −1.3% in the plane and +0.8% along its normal", "values": {"valence_offset_eV": 1.93, "conduction_offset_eV": -0.75, "work_of_separation_J_per_m2": 0.5, "shortest_distance_across_A": 3.03, "interface_dipole_eV": 1.09, "alignment": "straddling (type I), with the lower conduction edge in Ba₅Sb₄ and the higher valence edge in Ba₅Sb₄"}, "standard_errors": {}, "definitions": {"valence_offset_eV": "The film's valence edge less the substrate's.", "conduction_offset_eV": "The film's conduction edge less the substrate's.", "work_of_separation_J_per_m2": "The energy to part the interface into two relaxed slabs, with the film still strained.", "shortest_distance_across_A": "The shortest distance between an atom of the substrate and one of the film.", "interface_dipole_eV": "How far joining raises the film's levels against the substrate's, from where a common vacuum level puts them."}, "search": ["the learned potential PET-MAD, with D3's dispersion, relaxed 32 placings, and has a work of separation of 0.47 J/m² for this one", "CaS ends, before relaxing and in one cell of its face, in CaS, CaS at 2.8 Å", "Ba₅Sb₄ ends, before relaxing and in one cell of its face, in Sb₂, Ba₄ at 0.9 Å"], "other_endings": [], "bonding": "shortest distance across 3.03 Å (Sb–Ca, the film's atom first); contacts within 1.17 times their covalent radii and 0.7 Å of both atoms' shortest: Sb–Ca 1.2 per nm² at 3.03 Å, Ba–S 5.0 per nm² at 3.43–3.52 Å", "structure": {"cell_A": [[4.019, 8.039, 0.0], [-8.039, 4.019, 0.0], [0.0, 0.0, 60.48]], "symbols": "Ca S Ca S Ca S Ca S Ca S Ca S Ca S Ca S Ca S Ca S Ca S Ca S Ca S Ca S Ca S Ca S Ca S Ca S Ca S Ca S Ca S Ca S Ca S Ca S Ca S Ca S Ca S Ca S Ca S Ca S Ca S Ca S Ca S Ca S Ca S Sb Sb Ba Ba Ba Ba Ba Ba Sb Sb Sb Sb Ba Ba Ba Ba Sb Sb Sb Sb Ba Ba Ba Ba Ba Ba Sb Sb Sb Sb Ba Ba Ba Ba Sb Sb Sb Sb Ba Ba Ba Ba Ba Ba Sb Sb Sb Sb Ba Ba Ba Ba Sb Sb", "substrate_atoms": 70, "positions_from_the_learned_potential_A": [[-4.02, 4.02, 7.95], [-2.01, 6.03, 7.87], [-2.01, 6.03, 10.71], [-4.02, 4.02, 10.74], [-4.02, 4.02, 13.57], [-2.01, 6.03, 13.57], [-2.01, 6.03, 16.41], [-4.02, 4.02, 16.41], [-4.02, 4.02, 19.25], [-2.01, 6.03, 19.25], [-2.0, 6.02, 22.14], [-3.99, 4.03, 22.09], [-4.08, 3.93, 24.9], [-2.08, 6.08, 25.15], [-4.02, 8.04, 7.95], [-2.01, 10.05, 7.87], [-2.01, 10.05, 10.71], [-4.02, 8.04, 10.74], [-4.02, 8.04, 13.57], [-2.01, 10.05, 13.57], [-2.01, 10.05, 16.41], [-4.02, 8.04, 16.41], [-4.02, 8.04, 19.25], [-2.01, 10.05, 19.25], [-2.01, 10.05, 21.94], [-4.04, 8.02, 22.07], [-3.98, 8.1, 24.83], [-2.02, 10.03, 24.54], [-4.02, 12.06, 7.95], [-6.03, 6.03, 7.87], [-6.03, 6.03, 10.71], [-4.02, 12.06, 10.74], [0.0, 0.0, 13.57], [-6.03, 6.03, 13.57], [-6.03, 6.03, 16.41], [0.0, 0.0, 16.41], [0.0, 0.0, 19.25], [-6.03, 6.03, 19.25], [-6.03, 6.03, 22.13], [-0.02, 0.03, 22.08], [-3.93, 12.01, 24.85], [-5.97, 5.99, 25.08], [0.0, 4.02, 7.95], [2.01, 6.03, 7.87], [2.01, 6.03, 10.71], [0.0, 4.02, 10.74], [0.0, 4.02, 13.57], [2.01, 6.03, 13.57], [2.01, 6.03, 16.41], [0.0, 4.02, 16.41], [0.0, 4.02, 19.25], [2.01, 6.03, 19.25], [2.01, 6.03, 22.13], [-0.0, 4.02, 22.18], [0.01, 4.03, 25.1], [2.07, 6.1, 25.08], [0.0, 8.04, 7.95], [-2.01, 2.01, 7.87], [-2.01, 2.01, 10.71], [0.0, 8.04, 10.74], [0.0, 8.04, 13.57], [-2.01, 2.01, 13.57], [-2.01, 2.01, 16.41], [0.0, 8.04, 16.41], [0.0, 8.04, 19.25], [-2.01, 2.01, 19.25], [-2.0, 2.02, 22.13], [0.02, 8.01, 22.09], [-0.06, 8.1, 24.86], [-2.04, 1.95, 25.12], [0.13, 4.1, 52.61], [-1.89, 10.13, 52.61], [-2.63, 2.3, 51.7], [-6.11, 5.37, 51.7], [2.87, 5.9, 51.7], [-1.68, 6.85, 51.7], [0.13, 4.1, 49.09], [-1.89, 10.13, 49.09], [-0.52, 0.54, 49.17], [0.77, 7.67, 49.18], [-4.34, 7.47, 49.17], [-3.44, 4.74, 49.18], [2.83, 6.1, 46.52], [-1.86, 6.75, 46.52], [-2.58, 2.1, 46.53], [-5.92, 5.46, 46.52], [0.12, 4.1, 45.58], [-1.88, 10.13, 45.58], [-3.89, 6.11, 43.74], [2.14, 8.12, 43.74], [-6.6, 4.11, 42.8], [-1.91, 3.45, 42.8], [-1.18, 8.11, 42.8], [2.16, 4.75, 42.8], [-3.89, 6.11, 40.17], [2.13, 8.12, 40.17], [-4.53, 2.55, 40.17], [-3.25, 9.67, 40.17], [-0.34, 5.47, 40.17], [0.59, 2.73, 40.17], [-1.19, 8.11, 37.55], [2.16, 4.75, 37.55], [-6.6, 4.11, 37.55], [-1.91, 3.45, 37.55], [-3.9, 6.11, 36.6], [2.14, 8.12, 36.61], [0.13, 4.1, 34.77], [-1.88, 10.13, 34.77], [-2.58, 2.1, 33.82], [-5.93, 5.46, 33.82], [2.83, 6.1, 33.82], [-1.86, 6.76, 33.82], [0.12, 4.09, 31.37], [-1.88, 10.14, 31.29], [-0.52, 0.52, 31.16], [0.76, 7.68, 31.15], [-4.34, 7.49, 31.15], [-3.46, 4.75, 31.15], [2.78, 6.02, 28.56], [-1.81, 6.77, 28.54], [-2.57, 2.16, 28.52], [-5.99, 5.45, 28.52], [0.1, 4.09, 28.12], [-1.89, 10.15, 27.81]], "relaxed_positions_A": [[-4.02, 4.02, 7.95], [-2.01, 6.03, 7.87], [-2.01, 6.03, 10.71], [-4.02, 4.02, 10.74], [-4.02, 4.02, 13.57], [-2.01, 6.03, 13.57], [-2.01, 6.03, 16.41], [-4.02, 4.02, 16.41], [-4.02, 4.02, 19.25], [-2.01, 6.03, 19.25], [-2.0, 6.03, 22.14], [-3.99, 4.04, 22.08], [-4.07, 3.93, 24.89], [-2.07, 6.08, 25.13], [-4.02, 8.04, 7.95], [-2.01, 10.05, 7.87], [-2.01, 10.05, 10.71], [-4.02, 8.04, 10.74], [-4.02, 8.04, 13.57], [-2.01, 10.05, 13.57], [-2.01, 10.05, 16.41], [-4.02, 8.04, 16.41], [-4.02, 8.04, 19.25], [-2.01, 10.05, 19.25], [-2.0, 10.05, 21.94], [-4.04, 8.02, 22.07], [-3.97, 8.12, 24.85], [-2.01, 10.04, 24.53], [-4.02, 12.06, 7.95], [-6.03, 6.03, 7.87], [-6.03, 6.03, 10.71], [-4.02, 12.06, 10.74], [0.0, 0.0, 13.57], [-6.03, 6.03, 13.57], [-6.03, 6.03, 16.41], [0.0, 0.0, 16.41], [0.0, 0.0, 19.25], [-6.03, 6.03, 19.25], [-6.02, 6.04, 22.14], [-0.01, 0.03, 22.07], [-3.92, 12.02, 24.86], [-5.95, 6.0, 25.1], [0.0, 4.02, 7.95], [2.01, 6.03, 7.87], [2.01, 6.03, 10.71], [0.0, 4.02, 10.74], [0.0, 4.02, 13.57], [2.01, 6.03, 13.57], [2.01, 6.03, 16.41], [0.0, 4.02, 16.41], [0.0, 4.02, 19.25], [2.01, 6.03, 19.25], [2.01, 6.03, 22.14], [0.0, 4.03, 22.18], [0.02, 4.04, 25.09], [2.07, 6.11, 25.1], [0.0, 8.04, 7.95], [-2.01, 2.01, 7.87], [-2.01, 2.01, 10.71], [0.0, 8.04, 10.74], [0.0, 8.04, 13.57], [-2.01, 2.01, 13.57], [-2.01, 2.01, 16.41], [0.0, 8.04, 16.41], [0.0, 8.04, 19.25], [-2.01, 2.01, 19.25], [-2.0, 2.02, 22.14], [0.02, 8.02, 22.08], [-0.07, 8.1, 24.88], [-2.03, 1.95, 25.12], [0.1, 4.09, 52.65], [-1.91, 10.12, 52.65], [-2.65, 2.29, 51.74], [-6.13, 5.36, 51.74], [2.85, 5.89, 51.74], [-1.7, 6.84, 51.74], [0.1, 4.09, 49.13], [-1.91, 10.11, 49.13], [-0.54, 0.52, 49.22], [0.75, 7.65, 49.22], [-4.37, 7.46, 49.22], [-3.46, 4.73, 49.22], [2.81, 6.09, 46.57], [-1.89, 6.74, 46.57], [-2.6, 2.09, 46.57], [-5.95, 5.45, 46.57], [0.1, 4.09, 45.62], [-1.91, 10.11, 45.62], [-3.92, 6.1, 43.79], [2.11, 8.11, 43.79], [-6.63, 4.1, 42.84], [-1.93, 3.44, 42.84], [-1.21, 8.1, 42.84], [2.13, 4.74, 42.84], [-3.92, 6.1, 40.22], [2.11, 8.1, 40.22], [-4.56, 2.54, 40.22], [-3.28, 9.65, 40.22], [-0.36, 5.45, 40.21], [0.56, 2.72, 40.21], [-1.21, 8.1, 37.59], [2.13, 4.73, 37.59], [-6.62, 4.1, 37.59], [-1.93, 3.44, 37.59], [-3.92, 6.1, 36.64], [2.11, 8.1, 36.65], [0.1, 4.09, 34.81], [-1.9, 10.12, 34.81], [-2.61, 2.09, 33.87], [-5.95, 5.45, 33.86], [2.81, 6.09, 33.87], [-1.89, 6.75, 33.87], [0.09, 4.08, 31.38], [-1.9, 10.12, 31.31], [-0.54, 0.5, 31.18], [0.74, 7.66, 31.18], [-4.36, 7.47, 31.19], [-3.48, 4.74, 31.18], [2.76, 6.02, 28.55], [-1.86, 6.74, 28.53], [-2.56, 2.12, 28.5], [-6.0, 5.44, 28.51], [0.09, 4.08, 28.12], [-1.9, 10.12, 27.82]], "largest_force_eV_per_A": 0.029}, "run_times": ["structure search with the learned potential PET-MAD and D3 (124 atoms): 101 s on 16 vCPUs (AMD EPYC).", "r²SCAN+rVV10 potentials and edges of a bulk crystal in our DFT code, 2 runs (2 to 18 atoms): 4 to 13 s each on 16 vCPUs (AMD EPYC).", "HSE06 band edges of a bulk crystal in our DFT code, 2 runs (2 to 18 atoms): 10 to 25 s each on 16 vCPUs (AMD EPYC, Intel Xeon).", "r²SCAN+rVV10 relaxation of a slab in our DFT code, 3 runs (54 to 124 atoms): 43 to 263 s each on 16 vCPUs (Intel Xeon).", "r²SCAN+rVV10 single point of a slab in our DFT code, 3 runs (54 to 124 atoms): 78 to 430 s each on 16 vCPUs (Intel Xeon)."]}